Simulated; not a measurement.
{"material": "AlN with B on 16.7% of the cation sites and La on 16.7% of the cation sites, stress-free", "wanted": "its permittivity, stiffness and piezoelectric constants", "series": ["AlN with 8 B on cation sites and 8 X on cation sites, in a cell of 48 formula units, stress-free: the element X changes", "AlN with n B on cation sites and n La on cation sites, in a cell of 48 formula units, stress-free: the number n changes", "AlN with 8 X on cation sites and 8 La on cation sites, in a cell of 48 formula units, stress-free: the element X changes"], "method": "Plane-wave PAW DFT, at 0 K, in a neutral periodic cell of 48 formula units, Al32B8La8N48, with a smooth cutoff centred at 570 eV. Structures were searched with the learned potential PET-MAD, and relaxed on the forces of r²SCAN+rVV10. The cations are in one fixed quasi-random arrangement. The cell's a and c are relaxed, and it keeps its hexagonal shape.", "phases": {"wurtzite": {"not_found": "It stayed polar, but distorted past our own limit of 0.40 Å rms. It ended with a mean buckling of 0.62 Å, 1 column flat, and its atoms 0.41 Å rms sideways from their sites."}}, "run_times": ["one phase's search with PET-MAD, and its r²SCAN+rVV10 relaxations, 2 runs (96 atoms): 334 to 525 s each on 8 vCPUs (AMD EPYC)."]}